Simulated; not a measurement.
{"formula": "FrPdH", "space_group": "Cmcm", "property": "effective masses", "method": {"name": "r²SCAN+rVV10 without spin–orbit coupling or phonons, as the bare bands' conductivity masses, averaged over each edge's carriers at 300 K", "program": "The DFT code and BoltzTraP2 26.3.1", "known_error": "In our tests against HSE06 with spin–orbit coupling, r²SCAN's mean masses were 8% off for the electrons of 12 semiconductors and 13% off for the holes of nine, which were mostly too light."}, "notes": ["A carrier's mass is the harmonic mean over directions.", "The distance to the next band is the least at one k-point, among the states within 0.1 eV of the edge.", "Spin–orbit coupling on its heavy atoms can change the masses markedly.", "Values are capped at 50 mₑ. A heavier mass is only rough, and the interpolation's noise can make it far too light.", "Coordinates of k are in the reciprocal axes of the conventional cell.", "The remaining notes are on the crystal's structure and ground state.", "Nearly all the compounds of Fr from which the hull is built are copies of like elements' compounds, so a missing competing phase is likelier than usual.", "The gap in r²SCAN+rVV10 is typically 20 to 30% too narrow, by our tests."], "caution": "Some of these results are doubtful; see the notes after them.", "structure": {"cell": {"a": 6.177, "b": 9.396, "c": 5.481}, "sites": [["Fr", "4c", 0, 0.3296, 0.25], ["Pd", "4a", 0, 0, 0], ["H", "4c", 0, 0.8872, 0.25]], "relaxed_in": "r²SCAN+rVV10", "starting_structure": "a guess, made by putting other elements into another crystal's structure, with its cell estimated from like compounds, by learned potentials and a fit to DFT's volumes"}, "values": {"electron_mass_mₑ": 0.6, "electron_masses_by_direction_mₑ": {"along b": 0.42, "along a": 0.48, "along c": 1.7}, "electron_density_of_states_mass_mₑ": 1.2, "effective_density_of_conduction_states_at_300_K_per_cm3": 3.1e+19, "conduction_bottom_at": "zone-boundary point k = (0.5, 0.5, 0)", "distance_to_the_next_conduction_band_eV": 1.59, "hole_mass_mₑ": 1.8, "hole_masses_by_direction_mₑ": {"along c": 0.6, "along a": "over 50", "along b": "over 50"}, "hole_density_of_states_mass_mₑ": 13, "effective_density_of_valence_states_at_300_K_per_cm3": 1.2e+21, "valence_top_at": "zone-boundary point k = (0, 1, 0)", "distance_to_the_next_valence_band_eV": 0.06}, "ground_state": {"method": "r²SCAN+rVV10", "program": "dft", "energy_above_hull_meV_per_atom": 0, "magnetic_order": "none"}, "notes_on_the_results": {"notes": ["The valence band comes within 0.02 eV of its top at the zone-boundary point k = (0.5, 0.5, 0) too.", "Holes, whose edge lies at the zone-boundary point k = (0, 1, 0): 0.60 mₑ along c, over 420 along a and over 420 along b, with a harmonic mean of 1.79. Their band comes within 0.02 eV of that edge at the zone-boundary point k = (0.5, 0.5, 0), where the gap counts as direct. Their density-of-states mass, with all bands and valleys, is 13.2 mₑ. At the edge's own wavevector, the next band lies 0.28 eV lower. Among the states within 0.1 eV of the edge, that vertical distance falls to about 0.06 eV.", "HSE06 puts the valence top near k = (0.4, 0, 0.33), so the holes' masses may differ from these."]}, "run_times": {"this_property": ["r²SCAN+rVV10 single point with band energies, 2 runs (6 atoms, 72 k-points): 21 s (bands at 1 k-point) and 35 s (bands at 72 k-points) on 4 vCPUs (Intel Xeon).", "r²SCAN+rVV10 single point with band energies, 5 runs (6 atoms, 72 k-points): from 10 s (bands at 199 k-points) to 17 s (bands at 320 k-points) on 16 vCPUs (Intel Xeon), summing to 68 s.", "BoltzTraP2, band interpolation and Boltzmann transport (6 atoms, 4 bands, 774 irreducible k-points): 29 s on 4 vCPUs (AMD EPYC).", "Together these used 24 vCPU-minutes."]}}